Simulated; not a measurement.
{"series": "Selective deposition: each precursor on a layer of SiMe₃(NMe₂) [(dimethylamino)trimethylsilane] on bare amorphous Al₂O₃", "what_changes": "the precursor", "about": "These values are gathered from the members' own records, and the series may have further members that aren't given here. A pair of members is compared in the methods that have both. The methods disagree on it if two put it in opposite orders, each by more than any stated margin, and it's otherwise too close to tell if one is within that margin. Signs are counted likewise. A percentage is null where the mean size is within the margin. Agreement between methods doesn't show that they're right.", "quantities": [{"quantity": "the whole precursor's adsorption energy on the full layer, in eV", "methods_and_checks": ["Plane-wave PAW DFT on slabs in the DFT code. Learned potentials proposed the structures, r²SCAN+rVV10 converged them, and any other method is a single point on those. Energies have no zero-point terms. Each member has the fastest of its searched reactions, by transition-state theory at 250 °C and 10 Pa, so the sort can change along the series. A product can fall back until its by-product leaves, or until a further step uses it up, which is assumed to take a second. An H atom that splits off an arriving molecule on a metal is assumed not to return. The layer is one packing in a small periodic cell, on an ideal slab, and a missing molecule repeats in every cell. A real layer has a range of gaps, and boundaries and dirt, and can spread aside to make room. A co-reactant can also change it, as by hydrolysing a silane's remaining ligands. So these numbers don't say whether a real film grows. No barrier in a layer has been checked against a measurement. Forty cases on layers were searched again, from another seed and with twice the effort. In r²SCAN+rVV10, 76 bound states moved by 0.06 eV on average (5% of the binding), and three were lower by 0.2 to 0.9 eV. 126 reactions' tops moved by 0.15 eV (13% of their mean distance from the gas's level): 12 were lower by 0.2 to 1.3 eV, and 14 higher by 0.2 to 1.0. So the fastest rate at 250 °C moved over a hundredfold on 17 of 75 faces. Both searches share their potentials and their rules for sites, and can miss the same path. These are calculated steps on ideal slabs, and no forecast of whether or where a film grows, even where the methods agree. A rule that we built on such steps called 22 of 50 published cases of selective deposition rightly (44%), where always saying “no selectivity” gets 25."], "members": [{"member": "Hf(NMe₂)₄ [tetrakis(dimethylamido)hafnium]", "r²SCAN+rVV10": -1.09, "rev-vdW-DF2": -0.97, "optB88-vdW": -1.41, "HSE06-D3(BJ)": -1.3, "ωB97M-V": -1.24}, {"member": "HfCl₄ [hafnium tetrachloride]", "r²SCAN+rVV10": -2.43, "rev-vdW-DF2": -2.1, "optB88-vdW": -2.36, "HSE06-D3(BJ)": -2.68, "ωB97M-V": -2.76}, {"member": "MoCl₅ [molybdenum pentachloride]", "r²SCAN+rVV10": -1.39, "rev-vdW-DF2": -1.28, "optB88-vdW": -1.61, "HSE06-D3(BJ)": -1.64}, {"member": "MoO₂Cl₂ [dichlorodioxomolybdenum]", "r²SCAN+rVV10": -1.77, "rev-vdW-DF2": -1.52, "optB88-vdW": -1.77, "HSE06-D3(BJ)": -1.61}, {"member": "Ru(EtCp)₂ [bis(ethylcyclopentadienyl)ruthenium]", "r²SCAN+rVV10": -1.22, "rev-vdW-DF2": -1.12, "optB88-vdW": -1.53, "HSE06-D3(BJ)": -1.39, "ωB97M-V": -1.39}, {"member": "Ru(tmm)(CO)₃ [tricarbonyl(trimethylenemethane)ruthenium]", "r²SCAN+rVV10": -0.89, "rev-vdW-DF2": -0.8, "optB88-vdW": -1.1, "HSE06-D3(BJ)": -1.01, "ωB97M-V": -0.96}], "agreement": {"margin": 0.1, "all methods": {"on_each_member's_sign": {"agree": 6, "disagree": 0}, "on_each_pair's_order": {"agree": 12, "disagree": 0, "too_close_to_tell": 3}}, "rev-vdW-DF2 against r²SCAN+rVV10": {"on_each_member's_sign": {"agree": 6, "disagree": 0}, "on_each_pair's_order": {"agree": 15, "disagree": 0}, "mean_difference": 0.167, "mean_absolute_difference_as_percent_of_the_mean_size": 11.4, "mean_absolute_difference_in_changes_between_members_as_percent_of_their_mean_size": 16.8}, "optB88-vdW against r²SCAN+rVV10": {"on_each_member's_sign": {"agree": 6, "disagree": 0}, "on_each_pair's_order": {"agree": 14, "disagree": 0, "too_close_to_tell": 1}, "mean_difference": -0.165, "mean_absolute_difference_as_percent_of_the_mean_size": 12.9, "mean_absolute_difference_in_changes_between_members_as_percent_of_their_mean_size": 29.2}, "HSE06-D3(BJ) against r²SCAN+rVV10": {"on_each_member's_sign": {"agree": 6, "disagree": 0}, "on_each_pair's_order": {"agree": 13, "disagree": 0, "too_close_to_tell": 2}, "mean_difference": -0.14, "mean_absolute_difference_as_percent_of_the_mean_size": 13.2, "mean_absolute_difference_in_changes_between_members_as_percent_of_their_mean_size": 25.0}, "ωB97M-V against r²SCAN+rVV10": {"on_each_member's_sign": {"agree": 4, "disagree": 0}, "on_each_pair's_order": {"agree": 6, "disagree": 0}, "mean_difference": -0.18, "mean_absolute_difference_as_percent_of_the_mean_size": 12.8, "mean_absolute_difference_in_changes_between_members_as_percent_of_their_mean_size": 16.8}}}, {"quantity": "the energy of the fastest reaction's top on the full layer, from the reactants, in eV"}]}